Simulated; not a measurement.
{"formula": "Ba2CmSbO6", "space_group": "R-3", "property": "magnetic ground state among collinear orders", "method": {"name": "r²SCAN", "program": "dft", "known_error": "On compounds of Ce, Yb and the actinides in our tests, it told rightly whether a magnet has a net moment or is an antiferromagnet in 29 of 41, and gave moments to 30 of 43 that have no magnetic order."}, "notes": ["The moments are spins alone, and a site's is that within a sphere whose radius is about 0.4 of its atom's shortest bond.", "The values with spin–orbit coupling rest on a further run, with no atom moved and the spins started along c. All the others leave it out.", "Nearly all the compounds of Cm from which the hull is built are copies of like elements' compounds, so a missing competing phase is likelier than usual.", "The gap in r²SCAN is typically 20 to 30% too narrow, by our tests.", "With spin–orbit coupling a gap in r²SCAN is usually too narrow, so it needn't be nearer the real one than the gap without."], "caution": "Some of these results are doubtful; see the notes after them.", "structure": {"cell": {"a": 6.063, "c": 14.759}, "sites": [["Ba", "6c", 0, 0, 0.2507], ["Cm", "3a", 0, 0, 0], ["Sb", "3b", 0, 0, 0.5], ["O", "18f", 0.0254, 0.4751, 0.2446]], "relaxed_in": "r²SCAN", "starting_structure": "a guess, made by putting other elements into another crystal's structure, with its cell estimated from like compounds, by learned potentials and a fit to DFT's volumes"}, "values": {"magnetic_order": "antiferromagnetic", "kind_of_order_is_decided_in_this_method": true, "net_moment_μB_per_formula_unit": 0.0, "site_moments_μB": {"Cm": [6.32, -6.32]}, "with_spin_orbit": {"sizes_of_spin_moments_μB": {"Cm": 6.14}}, "without_it_on_the_same_k_points": {"sizes_of_spin_moments_μB": {"Cm": 6.32}}, "list_of_orders": [{"order": "the ground state's order (spins opposed in 2/3 of the Cm–Cm pairs at 6.04 Å)", "energy_meV_per_magnetic_atom": -2.2}, {"order": "spins opposed in all of the Cm–Cm pairs at 6.04 Å", "energy_meV_per_magnetic_atom": -1.8}, {"order": "spins opposed in 1/3 of the Cm–Cm pairs at 6.04 Å", "energy_meV_per_magnetic_atom": -1.7}, {"order": "parallel spins", "energy_meV_per_magnetic_atom": 0}]}, "ground_state": {"method": "r²SCAN", "program": "dft", "energy_above_hull_meV_per_atom": 0}, "notes_on_the_results": {"notes": ["By their coarse meshes of k-points, the list's energies can be several meV off.", "Spins are opposed in 2/3 of the Cm–Cm pairs at 6.04 Å and in 2/3 at 6.06 Å. The spins form alternating (012) layers, 4.3 Å apart. With its spins parallel, the net moment is 7.00 μB per formula unit, which counts the spin outside the spheres too.", "This is the lowest state found from four collinear starts. The list's distances and energies, per Cm, are from rougher runs with fewer k-points, on the structure relaxed from parallel spins. With the full k-points, and relaxed only where that promised a gain, this state lies 2.1 meV per Cm below parallel spins. Relaxing this order promised next to no gain, so its structure is the one to which the parallel start relaxed."]}}